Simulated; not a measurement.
{"title": "Diffusion of Ta through Ni₂Si, as an interstitial", "series": ["Guests in Ni₂Si, between the sites", "Ta in silicides, between the sites"], "method": "Plane-wave PAW DFT in our DFT code, in a neutral periodic cell of the ideal crystal, of fixed size, at 0 K, with no zero-point energy or spin–orbit coupling. The learned potential PET-OMat-S 1.0 proposed starting structures, and gives none of the values. r²SCAN relaxed them with quicker settings: a 2×2×2 k-mesh, a smearing of 0.2 eV, coarser grids, larger cores for a host's late metals, and plane waves that fade out around 390 eV. r²SCAN's energies are single points at those structures, on a 7×7×6 mesh (interpolated from a coarser one) with that cutoff at 510 eV and a search for lower electronic and magnetic states, and are extrapolated from a smearing of 0.1 eV to none. PBEsol, RPBE and optB86b-vdW gave single points on the coarse mesh, with spin only where r²SCAN has moments and with those structures stretched to each one's own lattice, and take r²SCAN's correction for the mesh. Tantalum has 13 valence electrons.", "search": "The potential found 45 forms and tried 184 paths between them. r²SCAN then made 44 relaxations, screened the saddles that could matter by single points, and made 28 climbing-image elastic bands, from bent starts. No saddle's vibrations were calculated. The search lets the guest push out a host atom that stays near, but adds no other defect to the ideal crystal. This is diffusion through the perfect lattice, while in a real film grain boundaries are often much faster.", "definitions": "The migration barrier is the highest saddle of the lowest path found on which the guest can travel without end, over the defect's lowest form. The highest saddle over the guest's own element is the solution energy plus the barrier. The guest comes from body-centred cubic Ta. A relaxation volume is by how much the defect would swell the crystal at a fixed shape (which the bulk modulus also assumes), and directions are on the conventional cell's three axes.", "known_errors": "Interstitials' barriers in compounds haven't been checked against measurements. In tests, a final mesh 1.6 times as dense moved 9 barriers by 0.01 eV on average (0.4% of their size, and 0.03 eV at most), and 21 vacancies' formation energies by 0.03 eV on average (1.4% of their size, and 0.13 eV at most). Cells of twice the size moved 14 barriers by 0.09 eV on average (3.0% of their size, and 0.39 eV at most), and 12 vacancies' formation energies by 0.07 eV on average (2.3% of their size, and 0.29 eV at most). VASP in our DFT code's place moved 7 barriers by 0.01 eV on average (0.3% of their size, and 0.02 eV at most), and 4 vacancies' formation energies by 0.01 eV on average (0.3% of their size, and 0.02 eV at most). The search can miss a lower path or form. Of 53 routes that a test searched again, twice as hard and with other potentials, 4 ended with a saddle or a resting form over 0.1 eV lower, and 2 with one that much higher, by up to 23% of the barrier. ", "doubts": ["Some of these results are doubtful; see the notes after them."], "host": {"name": "Ni₂Si", "structure": "Co₂Si type", "space_group": "Pnma (62)", "r²SCAN lattice constants, Å": [4.93, 3.698, 7.01], "r²SCAN bulk modulus, GPa": 219, "supercell": "96 sites, at least 10.19 Å from their images", "formation energy, eV per atom": {"r²SCAN": -0.53, "PBEsol": -0.62, "RPBE": -0.51, "optB86b-vdW": -0.54}, "r²SCAN mean Bader charges, e": {"Ni": -0.28, "Si": 0.56}, "r²SCAN chemical potentials, in eV from the pure elements'": {"Ni-rich": {"Ni": 0.0, "Si": -1.58}, "Si-rich": {"Ni": -0.79, "Si": 0.0}}}, "values": {"migration barrier, eV": {"r²SCAN": 1.85, "PBEsol": 1.71, "RPBE": 1.68, "optB86b-vdW": 1.65}, "solution energy, eV": {"r²SCAN": 3.8, "PBEsol": 3.98, "RPBE": 3.31, "optB86b-vdW": 3.57}, "highest saddle over the guest's own element, eV": {"r²SCAN": 5.65, "PBEsol": 5.69, "RPBE": 4.99, "optB86b-vdW": 5.23}, "directions": "That barrier is for travel along [0 1 0] or any equivalent.", "migration barrier in all three dimensions, eV": {"r²SCAN": 2.46, "PBEsol": 2.3, "RPBE": 2.22, "optB86b-vdW": 2.24}, "agreement": "r²SCAN, PBEsol, RPBE and optB86b-vdW put the migration barrier from 1.65 to 1.85 eV, a spread of 11% of r²SCAN's value."}, "rates": {"about": "Each is log₁₀ of a rate in s⁻¹, as ν exp(−E/kT) with that functional's energy. ν is 3.8 THz, the frequency in a sine-shaped well of the limiting hop's r²SCAN height, length and mass. That leaves out the entropy and the number of equivalent hops, which can add two or more decades, and an error of 0.1 eV is 0.75 decades at 400 °C.", "one interstitial's passages over the highest saddle": {"100 °C": {"r²SCAN": -12.4, "PBEsol": -10.5, "RPBE": -10.2, "optB86b-vdW": -9.7}, "400 °C": {"r²SCAN": -1.3, "PBEsol": -0.2, "RPBE": -0.0, "optB86b-vdW": 0.2}, "800 °C": {"r²SCAN": 3.9, "PBEsol": 4.5, "RPBE": 4.7, "optB86b-vdW": 4.8}}}, "the lowest form, in r²SCAN": {"form": "The guest is on a site of Ni, 0.18 Å from its centre. Empty or shared site: Ni (3.3 Å from the guest). An atom of Ni (2.6 Å from the guest) lies off the sites, 2.08 Å from an atom of Si. An atom of Ni (3.9 Å from the guest) lies off the sites, 2.05 Å from an atom of Si.", "guest's nearest atoms' distances, Å": {"Si": [2.53, 2.58, 2.64, 2.65, 2.69], "Ni": [2.61, 2.64, 2.65, 2.65, 2.66, 2.7, 2.71, 2.73, 2.82, 3.1]}, "guest's Bader charge, e": 1.31, "guest's Bader volume, Å³": 12.4, "guest's moment, μB": 0.0, "relaxation volume, Å³": 27.2, "atoms around the guest (x y z from it, Å)": "Si 1.60 -1.92 0.45; Si 1.56 1.95 0.64; Ni 0.45 0.80 2.45; Ni -1.62 1.84 0.98; Si -1.30 -1.83 -1.39; Ni -1.63 -1.88 0.90; Ni -2.54 0.03 -0.75; Si -1.27 1.91 -1.33; Ni -0.68 0.06 -2.57; Si -1.37 -0.18 2.30; Ni 2.56 0.04 -0.87; Ni 1.04 1.85 -1.68; Ni 1.04 -1.78 -1.79; Ni 2.32 -0.12 1.60; Ni 0.44 -1.75 2.52; Si 1.55 0.04 -3.04"}, "the highest saddle, in r²SCAN": {"on a hop in which": "an atom of Ni moves 1.61 Å, an atom of Ni moves 1.43 Å and the guest moves 1.11 Å", "guest's nearest atoms' distances, Å": {"Ni": [2.32, 2.32, 2.49, 2.62, 2.77, 2.77, 2.82, 3.0], "Si": [2.41, 2.47, 2.84, 2.93]}, "guest's Bader charge, e": 1.17, "guest's Bader volume, Å³": 12.7, "guest's moment, μB": 0.0, "relaxation volume, Å³": 29.9, "atoms around the guest (x y z from it, Å)": "Ni 1.57 -1.42 -0.94; Ni -1.77 1.47 0.34; Si 1.77 1.48 0.70; Si -2.17 -0.70 -0.95; Ni -0.11 -0.95 2.30; Ni -0.64 1.29 -2.20; Ni 1.95 1.15 -1.60; Ni -1.21 -2.48 0.28; Ni 2.39 -0.67 1.33; Si 1.01 -2.50 0.89; Si 0.57 -0.55 -2.82; Ni -2.58 -0.65 1.37; Si -1.25 1.07 2.55; Ni 0.52 2.96 -0.55; Ni -0.51 -2.48 -2.17; Ni 1.26 1.10 2.89; Ni -0.18 2.96 1.81"}, "path": {"about": "Energies here are r²SCAN's with the quicker settings, over form A, which is the lowest with the final ones. These hops can be repeated without end, and each round advances the guest by 1.85 Å along [0 1 0] on average.", "forms": {"A": {"energy, eV": 0.0, "form": "The guest is on a site of Ni, 0.18 Å from its centre. Empty or shared site: Ni (3.3 Å from the guest). An atom of Ni (2.6 Å from the guest) lies off the sites, 2.08 Å from an atom of Si. An atom of Ni (3.9 Å from the guest) lies off the sites, 2.05 Å from an atom of Si."}, "B": {"energy, eV": 0.42, "form": "The guest is on a site of Ni, 0.31 Å from its centre. Empty or shared site: Ni (2.3 Å from the guest). An atom of Ni (2.5 Å from the guest) lies off the sites, 2.1 Å from an atom of Si. An atom of Ni (2.7 Å from the guest) lies off the sites, 2.22 Å from an atom of Ni."}, "C": {"energy, eV": 0.94, "form": "The guest is on a site of Ni, 0.04 Å from its centre. Empty or shared site: Ni (2.7 Å from the guest). An atom of Ni (2.7 Å from the guest) lies off the sites, 2.06 Å from an atom of Si. An atom of Ni (2.7 Å from the guest) lies off the sites, 2.06 Å from an atom of Si."}, "D": {"energy, eV": 1.58, "form": "The guest lies off the sites, 0.84 Å from the nearest. Empty or shared sites: Ni (0.8 Å from the guest), Ni (3.4 Å from the guest). An atom of Ni (2.3 Å from the guest) lies off the sites, 2.08 Å from an atom of Si. An atom of Ni (4.0 Å from the guest) lies off the sites, 2.08 Å from an atom of Si."}}, "hops": [{"from": "B", "to": "C", "in which": "an atom of Ni moves 1.65 Å, an atom of Ni moves 1.17 Å and an atom of Ni moves 1.05 Å", "top, eV": 1.01}, {"from": "C", "to": "B", "in which": "an atom of Ni moves 1.65 Å, an atom of Ni moves 1.17 Å and an atom of Ni moves 1.05 Å", "top, eV": 1.01}, {"from": "B", "to": "D", "in which": "an atom of Ni moves 1.61 Å, an atom of Ni moves 1.43 Å and the guest moves 1.11 Å", "top, eV": 1.87}, {"from": "D", "to": "D", "in which": "an atom of Ni moves 1.03 Å, an atom of Ni moves 1.03 Å, the guest moves 1.02 Å, an atom of Ni moves 0.85 Å and an atom of Ni moves 0.85 Å", "top, eV": 1.79}, {"from": "D", "to": "B", "in which": "an atom of Ni moves 1.61 Å, an atom of Ni moves 1.43 Å and the guest moves 1.11 Å", "top, eV": 1.87}]}, "notes_on_the_results": {"doubts": ["With the lowest interstitial the whole cell distorts (its far half by 0.10 Å), so that energy may depend much on the cell's size."]}, "run_times": ["r²SCAN relaxation of the perfect supercell, in our DFT code (96 atoms): 31 s on 16 vCPUs (AMD EPYC).", "r²SCAN single points at the full cutoff, on the fine mesh with a search for lower electronic states, and on the coarse mesh, in our DFT code, 7 runs (96 to 97 atoms): 29 to 40 s each on one H100.", "single points in PBEsol, RPBE, optB86b-vdW, in our DFT code, 2 runs (96 to 97 atoms): 16 to 41 s each on one H100.", "relaxations of a reference crystal or molecule in each functional, in our DFT code, 8 runs (1 to 12 atoms): 5 to 52 s each on 8 vCPUs (AMD EPYC).", "a search for forms and paths with the learned potential PET-OMat-S 1.0, which only proposes structures (97 atoms): 4,788 s on 8 vCPUs (AMD EPYC).", "a stretch of the search for the lowest path, which is many r²SCAN relaxations and elastic bands, in our DFT code (97 atoms): 606 s on one H100."]}